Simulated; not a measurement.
{"property": "segregation of a dopant, solute or vacancy to a planar fault", "host": "W", "host_structure": "bcc", "fault": "coherent twin boundary on (1 1 2)", "guest": "Si on a site of W", "series": ["Guests on sites of W at the coherent twin boundary on (1 1 2) in bcc W"], "definition": "A segregation energy is that of the cell with the guest at a site, less that with it at the reference, 9.1 Å from the fault's middle. A negative one means that the fault binds the guest. The crystal is mirrored across the boundary.", "method": "r²SCAN, with plane waves and PAW, in a fixed periodic cell of 168 sites, in which the faults lie 18 Å apart and the guest 9.0 Å from its images. The learned potential PET-MAD, which knows no charge, relaxed 15 starts, with the guest or its neighbours pushed off each site. r²SCAN relaxed every atom, from each ideal site, keeping each start's symmetry, with each grain's centre held sideways. The plane waves faded out smoothly about a cutoff of 330 eV, with Gaussian smearing of 0.2 eV, and energies are taken to zero width. It was relaxed on 4×4×1 k-points, and its energy is on 7×7×2. The DFT code's search for lower electronic states ran on each final structure, on the coarser mesh, and included magnetic ones. PBEsol and RPBE repeated the main sites as single points on r²SCAN's structures, at 330 and 330 eV. The structures were scaled by 0.995 for PBEsol and 1.009 for RPBE, which brings the pure host to that functional's own volume. There is no spin–orbit coupling, and no vibration or temperature. Neighbours are listed out to 3.35 Å, or to 1.22 times the nearest one's distance if that is more.", "known_errors": "These segregation energies haven't been checked against measurements. Wider or longer cells, or denser k-meshes, moved the energies of ten substitutional solutes in nonmagnetic elemental metals by 0.005 eV (5%) on average, and at most by 0.02. Larger cells weren't tried in compounds. A search with three times the starts and no symmetry changed one of 13 cases drawn at random, none of them an interstitial, by over 0.01 eV. That was Ni in TiN, by 0.06, which can leave its site in several directions. A metal's expansion is an estimate, corrected by the finer mesh's stress and a guessed stiffness, and can differ by 0.05 Å from its relaxed structure's.", "segregation_energy_on_the_site_nearest_the_fault's_middle_eV": {"r2SCAN": 0.007, "PBEsol": 0.017, "RPBE": 0.014}, "agreement": "A method is within 0.01 of zero, so the sign is unsure. They span 0.01, or 79% of their mean size.", "lowest_site_near_the_fault": {"height_ang": -1.37, "segregation_energy_eV": {"r2SCAN": -0.366, "PBEsol": -0.311, "RPBE": -0.331}}, "sites": [{"height_ang": 0.0, "segregation_energy_eV": {"r2SCAN": 0.007, "PBEsol": 0.017, "RPBE": 0.014}, "r2SCAN": {"without_the_guest": {"neighbours_ang": "2 W at 2.744, 6 W at 2.787, 4 W at 3.190, 2 W at 3.215", "bader_charge_e": 0.02}, "neighbours_ang": "4 W at 2.744, 4 W at 2.778, 4 W at 3.159, 2 W at 3.229", "move_off_the_site_ang": 0.03, "bader_charge_e": -0.4, "segregation_on_the_coarser_mesh_eV": -0.01}}, {"height_ang": -1.37, "segregation_energy_eV": {"r2SCAN": -0.366, "PBEsol": -0.311, "RPBE": -0.331}, "r2SCAN": {"without_the_guest": {"neighbours_ang": "1 W at 2.721, 2 W at 2.729, 3 W at 2.743, 2 W at 2.788, 1 W at 3.154, 2 W at 3.161, 2 W at 3.190", "bader_charge_e": -0.02}, "neighbours_ang": "1 W at 2.666, 1 W at 2.695, 2 W at 2.701, 1 W at 2.740, 1 W at 2.768, 2 W at 2.816, 1 W at 3.054, 2 W at 3.113, 2 W at 3.197", "move_off_the_site_ang": 0.06, "bader_charge_e": -0.43, "segregation_on_the_coarser_mesh_eV": -0.382}}, {"height_ang": -2.63, "segregation_energy_eV": {"r2SCAN": 0.121}, "r2SCAN": {"without_the_guest": {"neighbours_ang": "2 W at 2.729, 3 W at 2.743, 2 W at 2.752, 1 W at 2.785, 4 W at 3.163, 1 W at 3.172, 1 W at 3.215", "bader_charge_e": 0.0}, "neighbours_ang": "3 W at 2.740, 4 W at 2.758, 1 W at 2.777, 4 W at 3.127, 1 W at 3.133, 1 W at 3.224", "move_off_the_site_ang": 0.01, "bader_charge_e": -0.41, "segregation_on_the_coarser_mesh_eV": 0.105}}, {"height_ang": -7.81, "segregation_energy_eV": {"r2SCAN": 0.013}, "r2SCAN": {"without_the_guest": {"neighbours_ang": "7 W at 2.745, 1 W at 2.749, 6 W at 3.170", "bader_charge_e": 0.0}, "neighbours_ang": "1 W at 2.744, 3 W at 2.751, 4 W at 2.755, 1 W at 3.134, 5 W at 3.141", "move_off_the_site_ang": 0.0, "bader_charge_e": -0.4, "segregation_on_the_coarser_mesh_eV": 0.019}}, {"height_ang": -9.11, "role": "the reference", "stands_at_eV": 0.0, "r2SCAN": {"without_the_guest": {"neighbours_ang": "8 W at 2.745, 6 W at 3.169", "bader_charge_e": 0.0}, "neighbours_ang": "2 W at 2.745, 6 W at 2.754, 2 W at 3.136, 4 W at 3.141", "move_off_the_site_ang": 0.0, "bader_charge_e": -0.39}}], "relaxation_volume_at_the_reference_from_the_cell's_pressure_r2SCAN_ang3": -3.3, "clean_fault_r2SCAN": {"energy_mJ_per_m2": 827, "expansion_along_the_normal_ang": 0.09, "volume_for_each_site_ang3": 16.0}, "perfect_crystal_r2SCAN": {"space_group": "Im-3m (229)", "unstrained_cell_to_which_the_indices_refer": {"a_ang": 3.169, "b_ang": 3.169, "c_ang": 3.169, "alpha": 90.0, "beta": 90.0, "gamma": 90.0}, "bulk_modulus_at_fixed_shape_and_sites_GPa": 319}, "structures_r2SCAN": {"about": "The atoms are those nearest the guest, in Å from it, with z along the fault's normal.", "cell_ang": [[0.0, -8.963, 0.0], [8.233, 4.482, 0.0], [0.0, 0.0, 36.425]], "at_a_height_of_0.0_ang": ["Si 0.000 0.000 0.000", "W -0.859 0.000 -2.604", "W -0.859 0.000 2.604", "W -2.745 0.000 0.000", "W 2.746 0.000 0.000", "W 0.948 -2.228 -1.361", "W 0.948 -2.228 1.361", "W 0.948 2.228 -1.361", "W 0.948 2.228 1.361", "W -1.782 2.231 -1.352", "W -1.782 2.231 1.352", "W -1.782 -2.231 -1.352", "W -1.782 -2.231 1.352", "W 1.867 0.000 -2.634", "W 1.867 0.000 2.634", "W -3.620 0.000 -2.627", "W -3.620 0.000 2.627", "W 0.012 4.482 0.000", "W 0.054 -2.243 -3.928", "W 0.054 -2.243 3.928", "W 0.054 2.243 -3.928", "W 0.054 2.243 3.928", "W 3.697 -2.234 -1.364", "W 3.697 -2.234 1.364", "W 3.697 2.234 -1.364", "W 3.697 2.234 1.364"], "at_the_reference": ["Si 0.000 0.000 0.000", "W -0.916 0.000 -2.588", "W 0.916 0.000 2.588", "W 2.752 0.000 0.000", "W -2.752 0.000 0.000", "W -0.919 2.252 1.294", "W 0.919 2.252 -1.294", "W -0.919 -2.252 1.294", "W 0.919 -2.252 -1.294", "W -1.812 0.000 2.560", "W 1.812 0.000 -2.560", "W -1.817 2.220 -1.279", "W 1.817 2.220 1.279", "W -1.817 -2.220 -1.279", "W 1.817 -2.220 1.279", "W 0.003 2.243 3.876", "W -0.003 2.243 -3.876", "W -3.655 -2.240 1.293", "W 3.655 2.240 -1.293", "W 0.003 -2.243 3.876", "W -0.003 -2.243 -3.876", "W -3.655 2.240 1.293", "W 3.655 -2.240 -1.293", "W 0.000 -4.482 0.000", "W 3.667 0.000 2.582", "W -3.667 0.000 -2.582"]}, "run_times": ["r²SCAN relaxation of the perfect crystal, in the DFT code (1 atoms): 11 s on 8 vCPUs (AMD EPYC).", "a search of a boundary's structures on the learned potential PET-MAD (28 atoms): 39 s on 16 vCPUs (Intel Xeon).", "r²SCAN relaxation of a fault, with single points of it and of the perfect crystal, in the DFT code (28 atoms): 978 s on 16 vCPUs (AMD EPYC).", "a search of a guest's sites and forms on the learned potential PET-MAD (168 atoms): 84 s on 16 vCPUs (AMD EPYC 9755).", "r²SCAN runs of the wide cell without a guest, in the DFT code, 2 runs (168 atoms): 263 to 742 s each on 16 vCPUs (AMD EPYC, Intel Xeon).", "r²SCAN relaxation and single point of a guest at one site, in the DFT code, 5 runs (168 atoms): 61 to 100 s each on one H100.", "PBEsol search for the perfect crystal's volume, in the DFT code (1 atoms): 5 s on 8 vCPUs (AMD EPYC).", "PBEsol single points on r²SCAN's structures, in the DFT code, 3 runs (168 atoms): 30 to 38 s each on one H100.", "RPBE search for the perfect crystal's volume, in the DFT code (1 atoms): 5 s on 8 vCPUs (AMD EPYC).", "RPBE single points on r²SCAN's structures, in the DFT code, 3 runs (168 atoms): 30 to 39 s each on one H100."]}